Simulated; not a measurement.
{"formula": "Gd2O2(SO4)", "space_group": "C2/c", "property": "altermagnetism and spin splitting", "method": {"name": "r²SCAN", "program": "dft", "known_error": "Its classing of a given order agreed with a second analysis for all 137 antiferromagnets in our tests, so it is as sure as the calculated order and structure."}, "notes": ["These values belong to the calculated collinear order, which may well not be the real one, and another order would have others.", "The remaining notes are on the crystal's structure and ground state.", "The gap in r²SCAN is typically 20 to 30% too narrow, by our tests.", "r²SCAN can choose the wrong magnetic order, or give one to a crystal that really has none."], "values": {"is_altermagnet": false, "largest_spin_moment_within_a_sphere_μB": 6.86, "best_other_order_less_best_altermagnet_meV_per_magnetic_atom": -1.9}, "structure": {"cell": {"a": 13.64, "b": 4.181, "c": 8.095, "beta": 107.66}, "sites": [["Gd", "8f", 0.1701, 0.008, 0.0844], ["S", "4e", 0, 0.4445, 0.25], ["O", "8f", 0.0007, 0.2344, 0.3987], ["O", "8f", 0.0933, 0.3573, 0.7966], ["O", "8f", 0.2458, 0.4826, 0.623]], "relaxed_in": "r²SCAN", "starting_structure": "a guess, made by putting other elements into another crystal's structure, and relaxing or resizing it with learned potentials"}, "ground_state": {"method": "r²SCAN", "program": "dft", "energy_above_hull_meV_per_atom": 0, "magnetic_order": "antiferromagnetic"}, "notes_on_the_results": {"notes": ["In the calculated order, spins are opposed in all of the Gd–Gd pairs at 3.54 Å and in all at 3.57 Å. The real crystal's pattern can be another.", "It isn't an altermagnet, since an inversion takes one spin's atoms to the other's, which makes the two spins' bands the same at every k-point. Of the orders that were searched, the best altermagnet lies 1.9 meV per Gd higher. That compares the best order of each sort on the structure and k-points of the search's rougher runs, and so leaves out what each gains by relaxing."]}}